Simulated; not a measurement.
{"series": "Thermal ALD from Mo((CH3)3CN)2(N(CH3)2)2 and B2H6", "what_changes": "the film or its face", "about": "These values are gathered from the members' own records, and the series may have further members that aren't given here. A pair of members is compared in the methods that have both. The methods disagree on it if two put it in opposite orders, each by more than any stated margin, and it's otherwise too close to tell if one is within that margin. Signs are counted likewise. A percentage is null where the mean size is within the margin. Agreement between methods doesn't show that they're right.", "quantities": [{"quantity": "the lowest temperature at which one dose of the precursor by itself leaves a C atom a nm² in broken ligands, in K", "methods_and_checks": ["Our own mean-field simulations of thermal ALD on one face of the film, every 25 °C from 50 to 650 °C, with rate constants from plane-wave DFT: rev-vdW-DF2's structures and vibrations, and each functional's single points. Doses are 10 Pa of the precursor for 2 s and 100 Pa of each co-reactant for 10 s. optB88-vdW is close kin to rev-vdW-DF2, and RPBE has no dispersion, which can give a molecule a false barrier to landing. The model has only the film's own surface and buries free carbon only where a quantity says so, so it can miss the decomposition that ends a real window. It assumes that by-products never return, so that an uphill cycle can run, that a dose of Si or B limits itself, and that just one layer of a compound film can react in a cycle, and mixes freely. It also assumes that H and a co-reactant's own species don't crowd the precursor's, though in DFT's layers they do. Many windows rest on that, so a note gives rev-vdW-DF2's value with shared crowding where it differs. Each cycle has its own list of steps, whose choice can change a carbon-bearing precursor's growth hundreds of times, and decide whether there is any. A full layer can jam, since a step's products need their whole size in it, which can give a false lack of growth. Growth can be very sensitive to those sizes: making one residue 7% smaller cut one cycle's a hundredfold, and giving fragments that differ only in H their own sizes, in place of one, moved some onsets by over 200 K, in several functionals alike. Growth counts as the film's where it's near its composition, the precursor doesn't go on depositing with its residues, and no one foreign solid stays favoured, with over one atom a nm² of its foreign elements on the face, through all the doses (in unlimited growth, the precursor's) of the last cycle, or of most of the last ones where they swing. One usually is after some dose, so a real film may be impure. Growth doesn't count as self-limited where a longer dose of the precursor, or of a co-reactant with Al or Zn, was found to raise the deposit steeply, to several layers. All four functionals put every checked deposition from a halide, a carbonyl or RuO4 too far uphill, by about half of its enthalpy's mean size, so a lack of growth, or etching, may be false even where they agree. This model missed our pass mark against published processes (70% of each outcome right, and temperatures within 50 K, better than guessing their median and 75% in order). So did an earlier version, whose cases guided its changes. It ran at its own doses, on flat faces, and is fitted to no case, but wasn't built blind to any. Growth counted, self-limited or not, at any temperature that the paper tried, unless one foreign solid stayed favoured. The figures are rev-vdW-DF2's. Its new cases are too few for a pass. Of 6 processes that grew the metal, it grew it in 3, but all of those are just old cases with one more dose. In 6 that grew an oxide or a nitride, it grew no metal, but nothing else either. For 7 precursors, its temperatures of decomposition were a mean 219 K from the published ones (42% of the absolute temperature; +162 K with its sign), or 120 K (23%; +40 K) if their carbon can become graphite, against 85 K for guessing their median. Many of the published ones are only upper bounds, and one is disputed. On the old cases, which are no test of the changes, it grew the metal in 19 of the 24 that did (RPBE in 4, and rev-vdW-DF2 in 2 if every adsorbate crowds every other), and wrongly in 3 of the 11 that didn't. It was off by 78 K (16%; +58 K) in 18 lowest reported temperatures of growth, against 47 K for guessing, and by 267 K (50%; +255 K) in 8 of decomposition, or 126 K (24%; +37 K) with graphite, against 86 K. Temperatures outside 50 to 650 °C count as those ends, and without graphite 9 of the 15 precursors didn't decompose below 650 °C. Most of the processes that grew the metal burn the ligands of Ru, Rh or Ir, and none confirms the model's growth from a chloride, or of a silicide or an aluminide. The model also missed our pass mark on published processes for Co, Cu, Ni, Pt, W and four nitrides, with no silicide or aluminide among them. They were listed beforehand, but the model was then changed after runs on closely related cycles, and a few weren't calculated. In rev-vdW-DF2 it grew the metal in 13 of 15 that did (7 if every adsorbate crowds every other, and 4 in RPBE), though two of those were only a Cu precursor's own decomposition. The count stayed at 13 until more of nitrogen's steps were added, which made it 14, but that came after these results had been seen, so the gain is no test. It grew the metal in just 2 of 12 more that had been set aside as poorer tests. It grew a conducting nitride in 2 of 10 that did, and only from 450 °C. Of 28 that gave an oxide, another nitride or nothing, it wrongly grew the conductor in 11 (4 with that crowding), and nothing in 14. With O₂ or O₃ as the only co-reactant, all 12 processes of Co, Cu, Ni and W really gave oxides, but it gave the metal in 7. It was off by a mean 122 K (23% of the absolute temperature; +89 K with its sign) in 11 lowest reported temperatures of growth, most of all on the nitrides, against 79 K for guessing their median. In 11 temperatures of decomposition, many only bounds and none on Cu or Ni, it was off by 264 K (51%; +264 K), or 135 K (26%; +84 K) with graphite, against 66 K. Those figures count as 650 °C the 2 that didn't grow below that, and the 7 that didn't decompose (1 with graphite)."], "members": [{"member": "Mo(110)", "note": "None up to 923 K in RPBE. Perhaps lower in rev-vdW-DF2, r²SCAN+rVV10 and optB88-vdW. The precursor's carbon has no sink in the model's main runs, so any that stays shuts the face, and limits the growth by assumption. A lack of deposition by the precursor alone, or a window's upper end, is therefore no sign that it's stable. In the other limit, if its carbon can also become graphite with no barrier, which may be too easy, the precursor alone first goes on depositing at 550 °C in rev-vdW-DF2. Only bare C atoms and chains become graphite, so any other fragments can jam the face, and delay that by over 100 K. Near or below the simulated amounts of C*, DFT's layers rebuild the face or react, so their saturation is unsure, and a real face may go on reacting.", "rev-vdW-DF2": 323.0, "r²SCAN+rVV10": 323.0, "optB88-vdW": 323.0}, {"member": "Mo(111)", "note": "None up to 923 K in RPBE. Perhaps lower in rev-vdW-DF2, r²SCAN+rVV10 and optB88-vdW. The precursor's carbon has no sink in the model's main runs, so any that stays shuts the face, and limits the growth by assumption. A lack of deposition by the precursor alone, or a window's upper end, is therefore no sign that it's stable. In the other limit, if its carbon can also become graphite with no barrier, which may be too easy, the precursor alone first goes on depositing at 225 °C in rev-vdW-DF2. Only bare C atoms and chains become graphite, so any other fragments can jam the face, and delay that by over 100 K.", "rev-vdW-DF2": 323.0, "r²SCAN+rVV10": 323.0, "optB88-vdW": 323.0}, {"member": "Mo(321)", "note": "Perhaps lower in rev-vdW-DF2, r²SCAN+rVV10, optB88-vdW and RPBE. In the model all sites are alike, and each fragment and top has the best place that was found, so on this face every site can act as the step's edge, and the terraces have no paths of their own. The precursor's carbon has no sink in the model's main runs, so any that stays shuts the face, and limits the growth by assumption. A lack of deposition by the precursor alone, or a window's upper end, is therefore no sign that it's stable. In the other limit, if its carbon can also become graphite with no barrier, which may be too easy, the precursor alone first goes on depositing at 325 °C in rev-vdW-DF2. Only bare C atoms and chains become graphite, so any other fragments can jam the face, and delay that by over 100 K. Near or below the simulated amounts of C*, DFT's layers rebuild the face or react, so their saturation is unsure, and a real face may go on reacting.", "rev-vdW-DF2": 323.0, "r²SCAN+rVV10": 323.0, "optB88-vdW": 323.0, "RPBE": 323.0}], "agreement": {"margin": 25.0, "all methods but RPBE": {"on_each_member's_sign": {"agree": 3, "disagree": 0}, "on_each_pair's_order": {"agree": 0, "disagree": 0, "too_close_to_tell": 3}}, "all methods": {"on_each_member's_sign": {"agree": 3, "disagree": 0}, "on_each_pair's_order": {"agree": 0, "disagree": 0, "too_close_to_tell": 3}}, "r²SCAN+rVV10 against rev-vdW-DF2": {"on_each_member's_sign": {"agree": 3, "disagree": 0}, "on_each_pair's_order": {"agree": 0, "disagree": 0, "too_close_to_tell": 3}, "mean_difference": 0.0, "mean_absolute_difference_as_percent_of_the_mean_size": 0.0, "mean_absolute_difference_in_changes_between_members_as_percent_of_their_mean_size": null}, "optB88-vdW against rev-vdW-DF2": {"on_each_member's_sign": {"agree": 3, "disagree": 0}, "on_each_pair's_order": {"agree": 0, "disagree": 0, "too_close_to_tell": 3}, "mean_difference": 0.0, "mean_absolute_difference_as_percent_of_the_mean_size": 0.0, "mean_absolute_difference_in_changes_between_members_as_percent_of_their_mean_size": null}}}, {"quantity": "the lowest temperature at which the precursor by itself goes on depositing if its carbon can also become graphite with no barrier, in K", "methods_and_checks": ["Our own mean-field simulations of thermal ALD on one face of the film, every 25 °C from 50 to 650 °C, with rate constants from plane-wave DFT: rev-vdW-DF2's structures and vibrations, and each functional's single points. Doses are 10 Pa of the precursor for 2 s and 100 Pa of each co-reactant for 10 s. optB88-vdW is close kin to rev-vdW-DF2, and RPBE has no dispersion, which can give a molecule a false barrier to landing. The model has only the film's own surface and buries free carbon only where a quantity says so, so it can miss the decomposition that ends a real window. It assumes that by-products never return, so that an uphill cycle can run, that a dose of Si or B limits itself, and that just one layer of a compound film can react in a cycle, and mixes freely. It also assumes that H and a co-reactant's own species don't crowd the precursor's, though in DFT's layers they do. Many windows rest on that, so a note gives rev-vdW-DF2's value with shared crowding where it differs. Each cycle has its own list of steps, whose choice can change a carbon-bearing precursor's growth hundreds of times, and decide whether there is any. A full layer can jam, since a step's products need their whole size in it, which can give a false lack of growth. Growth can be very sensitive to those sizes: making one residue 7% smaller cut one cycle's a hundredfold, and giving fragments that differ only in H their own sizes, in place of one, moved some onsets by over 200 K, in several functionals alike. Growth counts as the film's where it's near its composition, the precursor doesn't go on depositing with its residues, and no one foreign solid stays favoured, with over one atom a nm² of its foreign elements on the face, through all the doses (in unlimited growth, the precursor's) of the last cycle, or of most of the last ones where they swing. One usually is after some dose, so a real film may be impure. Growth doesn't count as self-limited where a longer dose of the precursor, or of a co-reactant with Al or Zn, was found to raise the deposit steeply, to several layers. All four functionals put every checked deposition from a halide, a carbonyl or RuO4 too far uphill, by about half of its enthalpy's mean size, so a lack of growth, or etching, may be false even where they agree. This model missed our pass mark against published processes (70% of each outcome right, and temperatures within 50 K, better than guessing their median and 75% in order). So did an earlier version, whose cases guided its changes. It ran at its own doses, on flat faces, and is fitted to no case, but wasn't built blind to any. Growth counted, self-limited or not, at any temperature that the paper tried, unless one foreign solid stayed favoured. The figures are rev-vdW-DF2's. Its new cases are too few for a pass. Of 6 processes that grew the metal, it grew it in 3, but all of those are just old cases with one more dose. In 6 that grew an oxide or a nitride, it grew no metal, but nothing else either. For 7 precursors, its temperatures of decomposition were a mean 219 K from the published ones (42% of the absolute temperature; +162 K with its sign), or 120 K (23%; +40 K) if their carbon can become graphite, against 85 K for guessing their median. Many of the published ones are only upper bounds, and one is disputed. On the old cases, which are no test of the changes, it grew the metal in 19 of the 24 that did (RPBE in 4, and rev-vdW-DF2 in 2 if every adsorbate crowds every other), and wrongly in 3 of the 11 that didn't. It was off by 78 K (16%; +58 K) in 18 lowest reported temperatures of growth, against 47 K for guessing, and by 267 K (50%; +255 K) in 8 of decomposition, or 126 K (24%; +37 K) with graphite, against 86 K. Temperatures outside 50 to 650 °C count as those ends, and without graphite 9 of the 15 precursors didn't decompose below 650 °C. Most of the processes that grew the metal burn the ligands of Ru, Rh or Ir, and none confirms the model's growth from a chloride, or of a silicide or an aluminide. The model also missed our pass mark on published processes for Co, Cu, Ni, Pt, W and four nitrides, with no silicide or aluminide among them. They were listed beforehand, but the model was then changed after runs on closely related cycles, and a few weren't calculated. In rev-vdW-DF2 it grew the metal in 13 of 15 that did (7 if every adsorbate crowds every other, and 4 in RPBE), though two of those were only a Cu precursor's own decomposition. The count stayed at 13 until more of nitrogen's steps were added, which made it 14, but that came after these results had been seen, so the gain is no test. It grew the metal in just 2 of 12 more that had been set aside as poorer tests. It grew a conducting nitride in 2 of 10 that did, and only from 450 °C. Of 28 that gave an oxide, another nitride or nothing, it wrongly grew the conductor in 11 (4 with that crowding), and nothing in 14. With O₂ or O₃ as the only co-reactant, all 12 processes of Co, Cu, Ni and W really gave oxides, but it gave the metal in 7. It was off by a mean 122 K (23% of the absolute temperature; +89 K with its sign) in 11 lowest reported temperatures of growth, most of all on the nitrides, against 79 K for guessing their median. In 11 temperatures of decomposition, many only bounds and none on Cu or Ni, it was off by 264 K (51%; +264 K), or 135 K (26%; +84 K) with graphite, against 66 K. Those figures count as 650 °C the 2 that didn't grow below that, and the 7 that didn't decompose (1 with graphite)."], "members": [{"member": "Mo(110)", "note": "No temperature can be given in RPBE. The precursor's carbon has no sink in the model's main runs, so any that stays shuts the face, and limits the growth by assumption. A lack of deposition by the precursor alone, or a window's upper end, is therefore no sign that it's stable. In the other limit, if its carbon can also become graphite with no barrier, which may be too easy, the precursor alone first goes on depositing at 550 °C in rev-vdW-DF2. Only bare C atoms and chains become graphite, so any other fragments can jam the face, and delay that by over 100 K. Near or below the simulated amounts of C*, DFT's layers rebuild the face or react, so their saturation is unsure, and a real face may go on reacting.", "rev-vdW-DF2": 823.0, "r²SCAN+rVV10": 873.0, "optB88-vdW": 823.0}, {"member": "Mo(111)", "note": "No temperature can be given in RPBE. The precursor's carbon has no sink in the model's main runs, so any that stays shuts the face, and limits the growth by assumption. A lack of deposition by the precursor alone, or a window's upper end, is therefore no sign that it's stable. In the other limit, if its carbon can also become graphite with no barrier, which may be too easy, the precursor alone first goes on depositing at 225 °C in rev-vdW-DF2. Only bare C atoms and chains become graphite, so any other fragments can jam the face, and delay that by over 100 K.", "rev-vdW-DF2": 498.0, "r²SCAN+rVV10": 523.0, "optB88-vdW": 523.0}, {"member": "Mo(321)", "note": "No temperature can be given in RPBE. With shared crowding, 573 K. In the model all sites are alike, and each fragment and top has the best place that was found, so on this face every site can act as the step's edge, and the terraces have no paths of their own. The precursor's carbon has no sink in the model's main runs, so any that stays shuts the face, and limits the growth by assumption. A lack of deposition by the precursor alone, or a window's upper end, is therefore no sign that it's stable. In the other limit, if its carbon can also become graphite with no barrier, which may be too easy, the precursor alone first goes on depositing at 325 °C in rev-vdW-DF2. Only bare C atoms and chains become graphite, so any other fragments can jam the face, and delay that by over 100 K. Near or below the simulated amounts of C*, DFT's layers rebuild the face or react, so their saturation is unsure, and a real face may go on reacting.", "rev-vdW-DF2": 598.0, "r²SCAN+rVV10": 598.0, "optB88-vdW": 598.0}], "agreement": {"margin": 25.0, "all methods": {"on_each_member's_sign": {"agree": 3, "disagree": 0}, "on_each_pair's_order": {"agree": 3, "disagree": 0}}, "r²SCAN+rVV10 against rev-vdW-DF2": {"on_each_member's_sign": {"agree": 3, "disagree": 0}, "on_each_pair's_order": {"agree": 3, "disagree": 0}, "mean_difference": 25.0, "mean_absolute_difference_as_percent_of_the_mean_size": 3.9, "mean_absolute_difference_in_changes_between_members_as_percent_of_their_mean_size": 15.4}, "optB88-vdW against rev-vdW-DF2": {"on_each_member's_sign": {"agree": 3, "disagree": 0}, "on_each_pair's_order": {"agree": 3, "disagree": 0}, "mean_difference": 8.33, "mean_absolute_difference_as_percent_of_the_mean_size": 1.3, "mean_absolute_difference_in_changes_between_members_as_percent_of_their_mean_size": 7.7}}}, {"quantity": "the width of the film's window of self-limited growth up to 400 °C, in K (25 for each temperature in it)", "methods_and_checks": ["Our own mean-field simulations of thermal ALD on one face of the film, every 25 °C from 50 to 650 °C, with rate constants from plane-wave DFT: rev-vdW-DF2's structures and vibrations, and each functional's single points. Doses are 10 Pa of the precursor for 2 s and 100 Pa of each co-reactant for 10 s. optB88-vdW is close kin to rev-vdW-DF2, and RPBE has no dispersion, which can give a molecule a false barrier to landing. The model has only the film's own surface and buries free carbon only where a quantity says so, so it can miss the decomposition that ends a real window. It assumes that by-products never return, so that an uphill cycle can run, that a dose of Si or B limits itself, and that just one layer of a compound film can react in a cycle, and mixes freely. It also assumes that H and a co-reactant's own species don't crowd the precursor's, though in DFT's layers they do. Many windows rest on that, so a note gives rev-vdW-DF2's value with shared crowding where it differs. Each cycle has its own list of steps, whose choice can change a carbon-bearing precursor's growth hundreds of times, and decide whether there is any. A full layer can jam, since a step's products need their whole size in it, which can give a false lack of growth. Growth can be very sensitive to those sizes: making one residue 7% smaller cut one cycle's a hundredfold, and giving fragments that differ only in H their own sizes, in place of one, moved some onsets by over 200 K, in several functionals alike. Growth counts as the film's where it's near its composition, the precursor doesn't go on depositing with its residues, and no one foreign solid stays favoured, with over one atom a nm² of its foreign elements on the face, through all the doses (in unlimited growth, the precursor's) of the last cycle, or of most of the last ones where they swing. One usually is after some dose, so a real film may be impure. Growth doesn't count as self-limited where a longer dose of the precursor, or of a co-reactant with Al or Zn, was found to raise the deposit steeply, to several layers. All four functionals put every checked deposition from a halide, a carbonyl or RuO4 too far uphill, by about half of its enthalpy's mean size, so a lack of growth, or etching, may be false even where they agree. This model missed our pass mark against published processes (70% of each outcome right, and temperatures within 50 K, better than guessing their median and 75% in order). So did an earlier version, whose cases guided its changes. It ran at its own doses, on flat faces, and is fitted to no case, but wasn't built blind to any. Growth counted, self-limited or not, at any temperature that the paper tried, unless one foreign solid stayed favoured. The figures are rev-vdW-DF2's. Its new cases are too few for a pass. Of 6 processes that grew the metal, it grew it in 3, but all of those are just old cases with one more dose. In 6 that grew an oxide or a nitride, it grew no metal, but nothing else either. For 7 precursors, its temperatures of decomposition were a mean 219 K from the published ones (42% of the absolute temperature; +162 K with its sign), or 120 K (23%; +40 K) if their carbon can become graphite, against 85 K for guessing their median. Many of the published ones are only upper bounds, and one is disputed. On the old cases, which are no test of the changes, it grew the metal in 19 of the 24 that did (RPBE in 4, and rev-vdW-DF2 in 2 if every adsorbate crowds every other), and wrongly in 3 of the 11 that didn't. It was off by 78 K (16%; +58 K) in 18 lowest reported temperatures of growth, against 47 K for guessing, and by 267 K (50%; +255 K) in 8 of decomposition, or 126 K (24%; +37 K) with graphite, against 86 K. Temperatures outside 50 to 650 °C count as those ends, and without graphite 9 of the 15 precursors didn't decompose below 650 °C. Most of the processes that grew the metal burn the ligands of Ru, Rh or Ir, and none confirms the model's growth from a chloride, or of a silicide or an aluminide. The model also missed our pass mark on published processes for Co, Cu, Ni, Pt, W and four nitrides, with no silicide or aluminide among them. They were listed beforehand, but the model was then changed after runs on closely related cycles, and a few weren't calculated. In rev-vdW-DF2 it grew the metal in 13 of 15 that did (7 if every adsorbate crowds every other, and 4 in RPBE), though two of those were only a Cu precursor's own decomposition. The count stayed at 13 until more of nitrogen's steps were added, which made it 14, but that came after these results had been seen, so the gain is no test. It grew the metal in just 2 of 12 more that had been set aside as poorer tests. It grew a conducting nitride in 2 of 10 that did, and only from 450 °C. Of 28 that gave an oxide, another nitride or nothing, it wrongly grew the conductor in 11 (4 with that crowding), and nothing in 14. With O₂ or O₃ as the only co-reactant, all 12 processes of Co, Cu, Ni and W really gave oxides, but it gave the metal in 7. It was off by a mean 122 K (23% of the absolute temperature; +89 K with its sign) in 11 lowest reported temperatures of growth, most of all on the nitrides, against 79 K for guessing their median. In 11 temperatures of decomposition, many only bounds and none on Cu or Ni, it was off by 264 K (51%; +264 K), or 135 K (26%; +84 K) with graphite, against 66 K. Those figures count as 650 °C the 2 that didn't grow below that, and the 7 that didn't decompose (1 with graphite)."], "members": [{"member": "Mo(110)", "note": "The precursor's carbon has no sink in the model's main runs, so any that stays shuts the face, and limits the growth by assumption. A lack of deposition by the precursor alone, or a window's upper end, is therefore no sign that it's stable. In the other limit, if its carbon can also become graphite with no barrier, which may be too easy, the precursor alone first goes on depositing at 550 °C in rev-vdW-DF2. Only bare C atoms and chains become graphite, so any other fragments can jam the face, and delay that by over 100 K. Near or below the simulated amounts of C*, DFT's layers rebuild the face or react, so their saturation is unsure, and a real face may go on reacting.", "rev-vdW-DF2": 0.0, "r²SCAN+rVV10": 0.0, "optB88-vdW": 0.0, "RPBE": 0.0}, {"member": "Mo(111)", "note": "The precursor's carbon has no sink in the model's main runs, so any that stays shuts the face, and limits the growth by assumption. A lack of deposition by the precursor alone, or a window's upper end, is therefore no sign that it's stable. In the other limit, if its carbon can also become graphite with no barrier, which may be too easy, the precursor alone first goes on depositing at 225 °C in rev-vdW-DF2. Only bare C atoms and chains become graphite, so any other fragments can jam the face, and delay that by over 100 K. Near or below the simulated amounts of B*, DFT's layers rebuild the face or react, so their saturation is unsure, and a real face may go on reacting.", "rev-vdW-DF2": 0.0, "r²SCAN+rVV10": 0.0, "optB88-vdW": 0.0, "RPBE": 0.0}, {"member": "Mo(321)", "note": "In the model all sites are alike, and each fragment and top has the best place that was found, so on this face every site can act as the step's edge, and the terraces have no paths of their own. The precursor's carbon has no sink in the model's main runs, so any that stays shuts the face, and limits the growth by assumption. A lack of deposition by the precursor alone, or a window's upper end, is therefore no sign that it's stable. In the other limit, if its carbon can also become graphite with no barrier, which may be too easy, the precursor alone first goes on depositing at 325 °C in rev-vdW-DF2. Only bare C atoms and chains become graphite, so any other fragments can jam the face, and delay that by over 100 K. Near or below the simulated amounts of B* and C*, DFT's layers rebuild the face or react, so their saturation is unsure, and a real face may go on reacting.", "rev-vdW-DF2": 0.0, "r²SCAN+rVV10": 0.0, "optB88-vdW": 0.0, "RPBE": 0.0}], "agreement": {"margin": 25.0, "all methods but RPBE": {"on_each_member's_sign": {"agree": 0, "disagree": 0, "too_close_to_tell": 3}, "on_each_pair's_order": {"agree": 0, "disagree": 0, "too_close_to_tell": 3}}, "all methods": {"on_each_member's_sign": {"agree": 0, "disagree": 0, "too_close_to_tell": 3}, "on_each_pair's_order": {"agree": 0, "disagree": 0, "too_close_to_tell": 3}}, "r²SCAN+rVV10 against rev-vdW-DF2": {"on_each_member's_sign": {"agree": 0, "disagree": 0, "too_close_to_tell": 3}, "on_each_pair's_order": {"agree": 0, "disagree": 0, "too_close_to_tell": 3}, "mean_difference": 0.0, "mean_absolute_difference_as_percent_of_the_mean_size": null, "mean_absolute_difference_in_changes_between_members_as_percent_of_their_mean_size": null}, "optB88-vdW against rev-vdW-DF2": {"on_each_member's_sign": {"agree": 0, "disagree": 0, "too_close_to_tell": 3}, "on_each_pair's_order": {"agree": 0, "disagree": 0, "too_close_to_tell": 3}, "mean_difference": 0.0, "mean_absolute_difference_as_percent_of_the_mean_size": null, "mean_absolute_difference_in_changes_between_members_as_percent_of_their_mean_size": null}, "RPBE against rev-vdW-DF2": {"on_each_member's_sign": {"agree": 0, "disagree": 0, "too_close_to_tell": 3}, "on_each_pair's_order": {"agree": 0, "disagree": 0, "too_close_to_tell": 3}, "mean_difference": 0.0, "mean_absolute_difference_as_percent_of_the_mean_size": null, "mean_absolute_difference_in_changes_between_members_as_percent_of_their_mean_size": null}}}]}